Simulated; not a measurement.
{"material": "P-3m1 CaMg₂N₂(0001) on P6₃/mmc YSF(0001)", "family": "junctions of semiconductors and insulators", "design": {"substrate": "YSF", "film": "CaMg2N2", "fit": 1}, "method": "One abrupt interface between two stoichiometric slabs in vacuum, at 0 K, with the film strained to the substrate. Indices are on the axes of each space group's standard setting. Each crystal was relaxed beforehand in r²SCAN+rVV10 in VASP. The learned potential PET-MAD ranked its faces and endings, and with D3 chose the arrangement, and but for magnetic metals and some other magnets set the film's thinning and inner displacements and each slab's far face, which DFT holds as they are. r²SCAN+rVV10 in our DFT code (PAW, 480 eV, dipole correction) relaxed up to 6 Å on each side of the interface, and the same atoms of each slab alone, for up to three pairs of endings. The values are those of the pair with the highest work of separation less the cost of its two cuts, which is the potential's less what the bare slabs gain in DFT. Band edges are those of the unstrained bulk crystals in HSE06, plus any spin–orbit shift from r²SCAN in VASP, lined up by the atoms' potentials in each slab's middle, and followed to the interface along any field there.", "check_against_measurements": {"summary": "The valence offsets were compared with published measurements on 103 pairs, whatever face was measured, and the conduction offsets on 40, many of them derived from measured gaps. They were 0.91 and 0.93 eV off (root mean square). Half of the valence offsets were within 0.38 eV, but 19 missed by over 1 eV, and the worst by 3.9 eV. Sorted afterwards, those with a face that is said to be made neutral by a partly filled plane, or with a warning of a field, did no better than predicting no change, and those with a gap of over 6 eV were about 1.2 eV off. The work and the dipole are unchecked. About a fifth of the library was added after this comparison: most of its magnets, ordered alloys and semimetals, every crystal of over 24 atoms, and those with Pr, Nd or a noble gas.", "properties": {"valence offset": {"bar": "missed, with a mean error in a change of 0.92 eV, against a bar of 0.35 and 1.76 for predicting no change", "least_change_taken_as_resolved": "0.95 eV"}, "conduction offset": {"bar": "missed, with a mean error in a change of 0.70 eV, against a bar of 0.35 and 1.42 for predicting no change", "least_change_taken_as_resolved": "0.95 eV"}}}, "warnings": ["Nothing tests how far the two crystals would react in time, or whether this interface could be grown. Other faces, endings or oxygen contents can give very different values."], "caution": "Some of these results are doubtful; see the notes after them.", "substrate": {"formula": "YSF", "space_group": "P6_3/mmc", "lattice_lengths_A": [4.027, 4.027, 16.708], "face": "(0001)", "cells_in_the_ending": 2, "outer_planes_before_relaxing": "YF₂, S₂ at 2.7 Å", "on_the_relaxed_bare_face": "each element's outermost atom lies at a depth of 0.0 Å for F, 1.0 Å for Y and 2.8 Å for S", "hse06_gap_eV": 3.53, "r2scan_rvv10_gap_without_spin_orbit_coupling_eV": 2.94, "spin_orbit_coupling_included": true, "bare_ionisation_energy_eV": 7.39, "bare_electron_affinity_eV": 3.86}, "film": {"formula": "CaMg2N2", "space_group": "P-3m1", "lattice_lengths_A": [3.523, 3.523, 6.041], "face": "(0001)", "cells_in_the_ending": 1, "outer_planes_before_relaxing": "Mg, N at 0.6 Å, Ca at 2.2 Å", "on_the_relaxed_bare_face": "each element's outermost atom lies at a depth of 0.0 Å for Mg, 0.6 Å for N and 2.2 Å for Ca", "note": "The lattice lengths are the unstrained crystal's, and the bare levels the strained film's.", "hse06_gap_eV": 3.31, "r2scan_rvv10_gap_without_spin_orbit_coupling_eV": 2.78, "spin_orbit_coupling_included": false, "bare_ionisation_energy_eV": 3.68, "bare_electron_affinity_eV": 0.37}, "fit": "8 cells of CaMg₂N₂(0001) on 6 of YSF(0001), with [11-20] along [10-10], in 84.2 Å² and 228 atoms; the film is strained by −1.0% and −1.0% in the plane and +0.8% along its normal", "values": {"valence_offset_eV": 1.6, "conduction_offset_eV": 1.37, "work_of_separation_J_per_m2": 0.97, "shortest_distance_across_A": 1.94, "interface_dipole_eV": -2.12, "alignment": "staggered (type II), with the lower conduction edge in YSF and the higher valence edge in CaMg₂N₂"}, "standard_errors": {}, "definitions": {"valence_offset_eV": "The film's valence edge less the substrate's.", "conduction_offset_eV": "The film's conduction edge less the substrate's.", "work_of_separation_J_per_m2": "The energy to part the interface into two relaxed slabs, with the film still strained.", "shortest_distance_across_A": "The shortest distance between an atom of the substrate and one of the film.", "interface_dipole_eV": "How far joining raises the film's levels against the substrate's, from where a common vacuum level puts them."}, "search": ["the learned potential PET-MAD, with D3's dispersion, relaxed 32 placings, and has a work of separation of 1.11 J/m² for this one", "YSF(0001) is made neutral by a partly filled outer plane, and ends, before relaxing and in 2 cells of its face, in YF₂, S₂ at 2.7 Å", "CaMg₂N₂ ends, before relaxing and in one cell of its face, in Mg, N at 0.6 Å, Ca at 2.2 Å"], "other_endings": [], "bonding": "shortest distance across 1.94 Å (Mg–F, the film's atom first); contacts within 1.17 times their covalent radii and 0.7 Å of both atoms' shortest: Mg–F 7.1 per nm² at 1.94–2.04 Å, N–Y 2.4 per nm² at 2.18–2.20 Å", "structure": {"cell_A": [[-6.04, 3.487, 0.0], [-6.04, -10.462, 0.0], [0.0, 0.0, 57.6]], "symbols": "F Y F S S Y Y S S Y F F Y F F S S Y Y S S Y F F Y F F S S Y Y S S Y F F F Y F S S Y Y S S Y F F Y F F S S Y Y S S Y F F Y F F S S Y Y S S Y F F F Y F S S Y Y S S Y F F Y F F S S Y Y S S Y F F Y F F S S Y Y S S Y F F Mg N Ca N Mg Mg N Ca N Mg Mg N Ca N Mg Mg N Ca N Mg Mg N Ca N Mg Mg N Ca N Mg Mg N Ca N Mg Mg N Ca N Mg Mg N Ca N Mg Mg N Ca N Mg Mg N Ca N Mg Mg N Ca N Mg Mg N Ca N Mg Mg N Ca N Mg Mg N Ca N Mg Mg N Ca N Mg Mg N Ca N Mg Mg N Ca N Mg Mg N Ca N Mg Mg N Ca N Mg Mg N Ca N Mg Mg N Ca N Mg Mg N Ca N Mg Mg N Ca N Mg", "substrate_atoms": 108, "positions_from_the_learned_potential_A": [[-4.27, -6.83, 6.92], [-8.29, -2.2, 7.23], [-6.25, -1.02, 6.85], [-6.01, -5.83, 9.8], [-8.06, -2.32, 9.74], [-4.08, -6.94, 11.25], [-5.98, -3.52, 11.17], [-4.03, -4.65, 12.65], [-6.04, -1.16, 12.65], [-4.03, -4.65, 15.39], [-4.03, -6.97, 15.39], [-6.04, -5.81, 15.39], [-6.04, -1.16, 15.39], [-6.04, -3.49, 15.39], [-8.05, -2.32, 15.39], [-4.03, -4.65, 18.12], [-6.04, -1.16, 18.12], [-4.03, -6.97, 19.57], [-6.04, -3.49, 19.57], [-6.04, -5.81, 21.01], [-8.05, -2.32, 21.01], [-6.04, -5.81, 23.74], [-4.03, -6.97, 23.74], [-4.03, -4.65, 23.74], [-8.05, -2.32, 23.74], [-6.04, -3.49, 23.74], [-6.04, -1.16, 23.74], [-6.03, -5.77, 26.46], [-8.04, -2.18, 26.55], [-10.03, -3.46, 27.85], [-6.11, -3.5, 27.94], [-4.12, -4.74, 29.53], [-5.97, -1.29, 29.64], [-4.87, -3.03, 31.62], [-8.89, -3.26, 32.09], [-6.05, -4.98, 31.87], [-2.26, -3.34, 6.92], [-6.28, 1.29, 7.23], [-10.28, -7.99, 6.85], [-4.0, -2.34, 9.8], [-6.05, 1.17, 9.74], [-2.07, -3.46, 11.25], [-3.97, -0.04, 11.17], [-2.01, -1.16, 12.65], [-4.03, 2.32, 12.65], [-2.01, -1.16, 15.39], [-2.01, -3.49, 15.39], [-4.03, -2.32, 15.39], [-4.03, 2.32, 15.39], [-4.03, -0.0, 15.39], [-6.04, 1.16, 15.39], [-2.01, -1.16, 18.12], [-4.03, 2.32, 18.12], [-2.01, -3.49, 19.57], [-4.03, -0.0, 19.57], [-4.03, -2.32, 21.01], [-6.04, 1.16, 21.01], [-4.03, -2.32, 23.74], [-2.01, -3.49, 23.74], [-2.01, -1.16, 23.74], [-6.04, 1.16, 23.74], [-4.03, -0.0, 23.74], [-4.03, 2.32, 23.74], [-3.98, -2.39, 26.59], [-6.12, 1.1, 26.58], [-8.04, 0.01, 28.2], [-4.05, -0.05, 27.94], [-2.0, -0.97, 29.52], [-10.04, -8.13, 29.34], [-8.17, -8.98, 31.01], [-2.79, -3.1, 32.06], [-3.25, 0.2, 32.27], [-6.28, -10.32, 6.92], [-10.3, -5.68, 7.23], [-8.26, -4.51, 6.85], [-1.99, 1.14, 9.8], [-10.08, -5.81, 9.74], [-0.05, 0.03, 11.25], [-8.0, -7.01, 11.17], [-6.04, -8.14, 12.65], [-8.05, -4.65, 12.65], [-6.04, -8.14, 15.39], [0.0, 0.0, 15.39], [-8.05, -9.3, 15.39], [-8.05, -4.65, 15.39], [-8.05, -6.97, 15.39], [-10.07, -5.81, 15.39], [-6.04, -8.14, 18.12], [-8.05, -4.65, 18.12], [0.0, 0.0, 19.57], [-8.05, -6.97, 19.57], [-8.05, -9.3, 21.01], [-10.07, -5.81, 21.01], [-8.05, -9.3, 23.74], [0.0, 0.0, 23.74], [-6.04, -8.14, 23.74], [-10.07, -5.81, 23.74], [-8.05, -6.97, 23.74], [-8.05, -4.65, 23.74], [-2.05, 1.14, 26.48], [-10.18, -5.78, 26.45], [-0.04, -0.02, 27.9], [-8.11, -6.88, 27.77], [-6.13, -8.05, 29.35], [-8.14, -4.66, 29.28], [-4.94, -6.9, 31.79], [-6.21, -8.81, 32.16], [-8.58, -7.2, 32.16], [-5.04, -6.71, 50.75], [-9.07, -3.22, 50.15], [-10.07, -4.96, 48.54], [-5.04, -6.71, 46.9], [-9.07, -3.22, 46.35], [-5.04, -6.71, 44.65], [-9.07, -3.22, 44.09], [-10.08, -4.97, 42.46], [-5.04, -6.71, 40.83], [-9.07, -3.22, 40.27], [-5.05, -6.72, 38.53], [-9.07, -3.2, 37.97], [-10.05, -5.07, 36.29], [-5.06, -6.75, 34.03], [-8.9, -3.2, 34.02], [-8.06, -1.48, 50.75], [-6.05, -1.48, 50.15], [-7.05, -3.22, 48.54], [-8.06, -1.48, 46.9], [-6.05, -1.48, 46.35], [-8.06, -1.48, 44.65], [-6.05, -1.48, 44.09], [-7.06, -3.22, 42.46], [-8.06, -1.48, 40.83], [-6.05, -1.48, 40.27], [-8.05, -1.47, 38.58], [-6.04, -1.49, 38.03], [-7.14, -3.23, 36.4], [-8.1, -1.45, 34.91], [-6.14, -1.32, 34.16], [-8.06, -4.96, 50.75], [-6.05, -4.97, 50.15], [-7.05, -6.71, 48.54], [-8.06, -4.97, 46.9], [-6.05, -4.97, 46.35], [-8.06, -4.96, 44.65], [-6.05, -4.96, 44.09], [-7.06, -6.71, 42.46], [-8.06, -4.97, 40.83], [-6.05, -4.97, 40.27], [-8.06, -4.97, 38.54], [-6.03, -4.96, 37.96], [-7.12, -6.73, 36.33], [-8.04, -4.96, 34.88], [-6.21, -4.93, 33.89], [-5.04, -3.22, 50.75], [-3.03, -3.22, 50.15], [-4.03, -4.96, 48.54], [-5.04, -3.22, 46.9], [-3.03, -3.22, 46.35], [-5.04, -3.22, 44.65], [-3.03, -3.22, 44.09], [-4.04, -4.97, 42.46], [-5.04, -3.22, 40.83], [-3.03, -3.22, 40.27], [-5.05, -3.22, 38.56], [-3.05, -3.24, 38.01], [-3.95, -4.97, 36.39], [-5.11, -3.08, 33.82], [-2.9, -3.16, 34.01], [-2.02, -1.48, 50.75], [-6.05, 2.01, 50.15], [-7.05, 0.27, 48.54], [-2.02, -1.48, 46.9], [-6.05, 2.01, 46.35], [-2.02, -1.48, 44.65], [-6.05, 2.01, 44.09], [-7.06, 0.27, 42.46], [-2.02, -1.48, 40.83], [-6.05, 2.01, 40.27], [-2.02, -1.48, 38.59], [-6.06, 2.01, 38.08], [-7.08, 0.29, 36.42], [-2.03, -1.48, 34.94], [-6.06, 2.01, 34.25], [-11.08, -6.71, 50.75], [-9.07, -6.71, 50.15], [-4.03, 2.01, 48.54], [-11.08, -6.71, 46.9], [-9.07, -6.71, 46.35], [-11.08, -6.71, 44.65], [-9.07, -6.71, 44.09], [-4.04, 2.01, 42.46], [-11.08, -6.71, 40.83], [-9.07, -6.71, 40.27], [-11.08, -6.71, 38.56], [-9.06, -6.7, 38.02], [-4.03, 2.01, 36.37], [-11.05, -6.74, 34.87], [-9.03, -6.79, 34.04], [-5.04, 0.27, 50.75], [-3.03, 0.27, 50.15], [-4.03, -1.48, 48.54], [-5.04, 0.26, 46.9], [-3.03, 0.26, 46.35], [-5.04, 0.27, 44.65], [-3.03, 0.27, 44.09], [-4.04, -1.48, 42.46], [-5.04, 0.27, 40.83], [-3.03, 0.27, 40.27], [-5.05, 0.27, 38.58], [-3.04, 0.25, 38.06], [-3.99, -1.39, 36.42], [-5.08, 0.27, 34.94], [-3.08, 0.22, 34.18], [-8.06, -8.45, 50.75], [-6.05, -8.45, 50.15], [-1.01, 0.27, 48.54], [-8.06, -8.45, 46.9], [-6.05, -8.45, 46.35], [-8.06, -8.45, 44.65], [-6.05, -8.45, 44.09], [-1.02, 0.27, 42.46], [-8.06, -8.45, 40.83], [-6.05, -8.45, 40.27], [-8.06, -8.45, 38.55], [-6.04, -8.44, 38.01], [-1.03, 0.26, 36.41], [-8.06, -8.5, 34.94], [-6.14, -8.63, 34.12]], "relaxed_positions_A": [[-4.27, -6.83, 6.92], [-8.29, -2.2, 7.23], [-6.25, -1.02, 6.85], [-6.01, -5.83, 9.8], [-8.06, -2.32, 9.74], [-4.08, -6.94, 11.25], [-5.98, -3.52, 11.17], [-4.03, -4.65, 12.65], [-6.04, -1.16, 12.65], [-4.03, -4.65, 15.39], [-4.03, -6.97, 15.39], [-6.04, -5.81, 15.39], [-6.04, -1.16, 15.39], [-6.04, -3.49, 15.39], [-8.05, -2.32, 15.39], [-4.03, -4.65, 18.12], [-6.04, -1.16, 18.12], [-4.03, -6.97, 19.57], [-6.04, -3.49, 19.57], [-6.04, -5.81, 21.01], [-8.05, -2.32, 21.01], [-6.04, -5.81, 23.74], [-4.03, -6.97, 23.74], [-4.03, -4.65, 23.74], [-8.05, -2.32, 23.74], [-6.04, -3.49, 23.74], [-6.04, -1.16, 23.74], [-6.02, -5.78, 26.43], [-8.04, -2.18, 26.51], [-10.02, -3.46, 27.84], [-6.1, -3.5, 27.91], [-4.11, -4.73, 29.47], [-5.95, -1.28, 29.58], [-4.86, -3.03, 31.62], [-8.87, -3.24, 32.07], [-6.0, -4.98, 31.84], [-2.26, -3.34, 6.92], [-6.28, 1.29, 7.23], [-10.28, -7.99, 6.85], [-4.0, -2.34, 9.8], [-6.05, 1.17, 9.74], [-2.07, -3.46, 11.25], [-3.97, -0.04, 11.17], [-2.01, -1.16, 12.65], [-4.03, 2.32, 12.65], [-2.01, -1.16, 15.39], [-2.01, -3.49, 15.39], [-4.03, -2.32, 15.39], [-4.03, 2.32, 15.39], [-4.03, 0.0, 15.39], [-6.04, 1.16, 15.39], [-2.01, -1.16, 18.12], [-4.03, 2.32, 18.12], [-2.01, -3.49, 19.57], [-4.03, 0.0, 19.57], [-4.03, -2.32, 21.01], [-6.04, 1.16, 21.01], [-4.03, -2.32, 23.74], [-2.01, -3.49, 23.74], [-2.01, -1.16, 23.74], [-6.04, 1.16, 23.74], [-4.03, 0.0, 23.74], [-4.03, 2.32, 23.74], [-3.96, -2.39, 26.55], [-6.11, 1.11, 26.55], [-8.04, 0.01, 28.2], [-4.05, -0.05, 27.91], [-2.0, -0.98, 29.49], [-10.04, -8.13, 29.31], [-8.17, -8.96, 31.03], [-2.8, -3.15, 32.04], [-3.24, 0.18, 32.24], [-6.28, -10.32, 6.92], [-10.3, -5.68, 7.23], [-8.26, -4.51, 6.85], [-1.99, 1.14, 9.8], [-10.08, -5.81, 9.74], [-0.05, 0.03, 11.25], [-8.0, -7.01, 11.17], [-6.04, -8.14, 12.65], [-8.05, -4.65, 12.65], [-6.04, -8.14, 15.39], [0.0, 0.0, 15.39], [-8.05, -9.3, 15.39], [-8.05, -4.65, 15.39], [-8.05, -6.97, 15.39], [-10.07, -5.81, 15.39], [-6.04, -8.14, 18.12], [-8.05, -4.65, 18.12], [0.0, 0.0, 19.57], [-8.05, -6.97, 19.57], [-8.05, -9.3, 21.01], [-10.07, -5.81, 21.01], [-8.05, -9.3, 23.74], [0.0, 0.0, 23.74], [-6.04, -8.14, 23.74], [-10.07, -5.81, 23.74], [-8.05, -6.97, 23.74], [-8.05, -4.65, 23.74], [-2.04, 1.14, 26.45], [-10.16, -5.78, 26.43], [-0.03, -0.01, 27.88], [-8.1, -6.88, 27.77], [-6.13, -8.06, 29.32], [-8.13, -4.65, 29.26], [-4.91, -6.91, 31.8], [-6.22, -8.8, 32.14], [-8.6, -7.18, 32.13], [-5.04, -6.71, 50.77], [-9.06, -3.23, 50.17], [-10.07, -4.97, 48.56], [-5.04, -6.72, 46.92], [-9.07, -3.23, 46.37], [-5.04, -6.72, 44.67], [-9.07, -3.23, 44.1], [-10.07, -4.97, 42.48], [-5.04, -6.72, 40.85], [-9.07, -3.23, 40.29], [-5.05, -6.73, 38.54], [-9.07, -3.21, 37.97], [-10.04, -5.08, 36.31], [-5.05, -6.76, 33.98], [-8.89, -3.21, 34.02], [-8.06, -1.48, 50.77], [-6.04, -1.48, 50.17], [-7.05, -3.23, 48.56], [-8.06, -1.49, 46.92], [-6.05, -1.49, 46.37], [-8.06, -1.48, 44.67], [-6.05, -1.48, 44.1], [-7.05, -3.23, 42.48], [-8.06, -1.49, 40.85], [-6.05, -1.49, 40.29], [-8.04, -1.48, 38.59], [-6.04, -1.5, 38.02], [-7.14, -3.24, 36.41], [-8.1, -1.46, 34.91], [-6.15, -1.32, 34.16], [-8.06, -4.97, 50.77], [-6.04, -4.97, 50.17], [-7.05, -6.71, 48.56], [-8.06, -4.97, 46.92], [-6.05, -4.97, 46.37], [-8.06, -4.97, 44.67], [-6.05, -4.97, 44.1], [-7.05, -6.72, 42.48], [-8.06, -4.97, 40.85], [-6.05, -4.97, 40.29], [-8.06, -4.98, 38.55], [-6.03, -4.97, 37.95], [-7.12, -6.74, 36.33], [-8.04, -4.97, 34.87], [-6.21, -4.94, 33.87], [-5.04, -3.23, 50.77], [-3.02, -3.23, 50.17], [-4.03, -4.97, 48.56], [-5.04, -3.23, 46.92], [-3.03, -3.23, 46.37], [-5.04, -3.23, 44.67], [-3.03, -3.23, 44.1], [-4.03, -4.97, 42.48], [-5.04, -3.23, 40.85], [-3.03, -3.23, 40.29], [-5.05, -3.23, 38.57], [-3.05, -3.24, 38.01], [-3.94, -4.97, 36.42], [-5.11, -3.08, 33.79], [-2.88, -3.17, 34.0], [-2.02, -1.48, 50.77], [-6.04, 2.0, 50.17], [-7.05, 0.26, 48.56], [-2.02, -1.49, 46.92], [-6.05, 2.0, 46.37], [-2.02, -1.48, 44.67], [-6.05, 2.0, 44.1], [-7.05, 0.26, 42.48], [-2.02, -1.49, 40.85], [-6.05, 2.0, 40.29], [-2.02, -1.48, 38.6], [-6.05, 2.0, 38.07], [-7.07, 0.29, 36.43], [-2.03, -1.49, 34.92], [-6.06, 2.0, 34.24], [-11.08, -6.71, 50.77], [-9.06, -6.72, 50.17], [-4.03, 2.01, 48.56], [-11.08, -6.72, 46.92], [-9.07, -6.72, 46.37], [-11.08, -6.72, 44.67], [-9.07, -6.72, 44.1], [-4.03, 2.0, 42.48], [-11.08, -6.72, 40.85], [-9.07, -6.72, 40.29], [-11.08, -6.72, 38.57], [-9.06, -6.71, 38.01], [-4.02, 2.0, 36.37], [-11.05, -6.74, 34.86], [-9.03, -6.79, 34.03], [-5.04, 0.26, 50.77], [-3.02, 0.26, 50.17], [-4.03, -1.48, 48.56], [-5.04, 0.26, 46.92], [-3.03, 0.26, 46.37], [-5.04, 0.26, 44.67], [-3.03, 0.26, 44.1], [-4.03, -1.48, 42.48], [-5.04, 0.26, 40.85], [-3.03, 0.26, 40.29], [-5.05, 0.27, 38.59], [-3.03, 0.25, 38.05], [-3.98, -1.38, 36.43], [-5.08, 0.26, 34.93], [-3.07, 0.22, 34.17], [-8.06, -8.46, 50.77], [-6.04, -8.46, 50.17], [-1.01, 0.26, 48.56], [-8.06, -8.46, 46.92], [-6.05, -8.46, 46.37], [-8.06, -8.46, 44.67], [-6.05, -8.46, 44.1], [-1.01, 0.26, 42.48], [-8.06, -8.46, 40.85], [-6.05, -8.46, 40.29], [-8.06, -8.46, 38.56], [-6.04, -8.45, 38.0], [-1.02, 0.26, 36.4], [-8.06, -8.5, 34.91], [-6.14, -8.64, 34.1]], "largest_force_eV_per_A": 0.011}, "notes_on_the_results": {"warnings": ["YSF's bare levels, and so the dipole, are those of its partly filled plane, and may be far from a real surface's. So may the line-up, where the crystals hardly bond.", "The joined cell has rearranged, moving an atom of F in YSF by 4.6 Å, and another search could end elsewhere.", "The crystals have begun to react or mix, and the values include that. These atoms have lost at least half of their shortest bonds to their own crystal, and are bonded to the other: 1 Y of YSF (from F to N) and 2 F of YSF (from Y to Mg).", "Alone, the slab of YSF has rearranged, moving an atom of F by 2.8 Å. Its bare levels are that slab's, and the work is measured against it."]}, "run_times": ["structure search with the learned potential PET-MAD and D3 (228 atoms): 679 s on 16 vCPUs (AMD EPYC).", "r²SCAN+rVV10 potentials and edges of a bulk crystal in our DFT code, 2 runs (5 to 12 atoms): 5 to 7 s each on 16 vCPUs (AMD EPYC).", "HSE06 band edges of a bulk crystal in our DFT code, 2 runs (5 to 12 atoms): 5 to 9 s each on 16 vCPUs (AMD EPYC).", "r²SCAN+rVV10 relaxation of a slab in our DFT code, 3 runs (108 to 228 atoms): 87 to 1,135 s each on 16 vCPUs (Intel Xeon).", "r²SCAN+rVV10 single point of a slab in our DFT code, 3 runs (108 to 228 atoms): 77 to 335 s each on 16 vCPUs (AMD EPYC, Intel Xeon)."]}